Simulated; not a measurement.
{"property": "binding of a point defect to a dislocation", "host": "Ru", "host_structure": "hcp", "dislocation": "basal ⟨a⟩ edge dislocation", "burgers_vector": "1/3⟨11-20⟩, 2.69 Å long", "line": "⟨1-100⟩", "glide_plane": "(0001)", "defect": "Mo in place of Ru", "series": ["Substitutes for Ru, and its vacancy, at the basal ⟨a⟩ edge dislocation in Ru, by defect", "Mo in place of Ru at the dislocations of Ru, by dislocation", "Substitutional Mo at the basal ⟨a⟩ edge dislocation in hcp elements, by host"], "definition": "The defect's energy in the perfect crystal less that at its best place found at the core, each over the same cell without it, so that a positive value means attraction. The defect is defined by the atoms added and removed, and may take any shape.", "cell": "A periodic cell of 744 atoms, 9.3 Å long along the line, has two straight dislocations of opposite sign. Each lies 23 Å from the nearest other, and the cell was strained to cancel its mean normal stresses across the line, which leaves shear stresses of up to 1.7 GPa. Like dislocations repeat every 42 Å on a glide plane, which makes a split or spread core narrower than a lone one. One dislocation takes the defect.", "method": "Plane-wave PAW DFT in our DFT code, at 0 K, with no vibrations or spin–orbit coupling. Every run has a cutoff of 330 eV (the middle of its fade, and below the program's default for many elements), with our DFT code's larger frozen core for Ru, and Gaussian smearing of 0.25 eV. PBEsol relaxed the structures, at its own lattice. The values in r²SCAN and RPBE are single points on those, scaled to each one's own volume. Each supercell's energy follows our DFT code's search for lower electronic states, magnetic ones included. The reference is a perfect supercell of 256 atoms with the same length along the line. Forces are under 0.02 eV/Å, with the atoms over 11 Å across the line from the defect held, on a 1×1×2 k-mesh that is shifted by a quarter step. Half-shifted meshes of 2×3×7 and 3×3×7 in the two cells, run from the same moments with no new search, change PBEsol's binding by +0.00 eV, which is added to each method's value. They also decide between places within 0.08 eV.", "search": "At the core the learned potential PET-MAD made 47 relaxations, from unlike sites and from random leaps. DFT relaxed 6 structures: the lowest of those and some sites picked for their strain or bonding. The perfect crystal was searched likewise, with 1 in DFT.", "known_errors": "This kind of calculation narrowly missed its check against measurements. r²SCAN gave 9 of 13 bindings within a factor of 1.5 (median error 18%), while H in Al, N in Fe, O in Ta and Ag in Al were 36 to 70% too weak. Differences between like cases had 13 of 16 signs right, but a median error of 53%, where 50% was allowed. That covers only the hosts Al, Fe, Ni, Cu, Ag, Ta and W. In a test with embedded-atom potentials, this cell bound a vacancy 35% more strongly in Mg and 9% more strongly in Zr than a cell over twice as wide. In 5 DFT repeats, a line at least half as long again changed the binding by 0.015 eV (3%) on average. In 11 random cases, a search twice as wide and from another seed changed none by over 0.03 eV (3%). On nine bindings in Al, Cu, Mo and W, eight of them in smaller cells, r²SCAN in VASP differed by 0.012 eV (2%) on average, and by at most 0.035 eV (9%). On 27 in Al, Nb and Ta it differed by 0.029 eV (4%) on average, and most for Fe, whose moments differed too: by 0.12 eV (14%) in Ta, and by 0.23 eV in Nb, where our DFT code found no binding. In 58 tests of r²SCAN, PBEsol and RPBE on small cells, these settings gave forces within 0.5% of those at 600 eV with the default cores.", "binding_energy_eV": {"PBEsol": 0.4, "r²SCAN": 0.44, "RPBE": 0.36}, "agreement": "All find attraction. They span 0.08 eV, or 20% of their mean size.", "by_place": {"about": "PBEsol's binding at each unlike place that it relaxed, on the relaxations' mesh, plus the finer meshes' change of the best place's binding. So the other rows can be 0.1 eV off.", "columns": ["x from the core's middle (Å)", "y", "the clean site's volume (% over the crystal's)", "nearest atoms", "binding (eV)"], "rows": [[0.2, 1.8, 8.9, "11 Ru at 2.53–3.04 Å", 0.4], [1.7, 3.9, 6.6, "12 Ru at 2.53–2.93 Å", 0.33], [3.3, 1.8, 12.0, "13 Ru at 2.60–3.18 Å", 0.29], [8.3, -10.9, -0.2, "12 Ru at 2.63–2.70 Å", 0.0, "between the dislocations"], [-3.5, -0.3, -2.5, "11 Ru at 2.48–2.75 Å", -0.07], [-2.3, -2.6, -5.0, "12 Ru at 2.57–2.69 Å", -0.19]]}, "structures_in_PBEsol": {"about": "Of the main states. Atoms are given in Å from the guest, with z along the line, and at the core y normal to (0001). The crystal's nearest neighbours are 2.66 Å apart. A Löwdin charge depends on its basis, and suits only a comparison of the two places.", "clean_core": {"atoms_unlike_the_crystal's_by_common_neighbour_analysis_in_4.66_ang_of_line": {"fcc": 4, "other": 10}}, "at_the_core": {"ang_from_the_core's_middle": 1.8, "side": "away from the extra half-plane (stretched)", "clean_site's_Voronoi_volume_percent_over_the_crystal's": 8.9, "nearest_atoms": "11 Ru at 2.53–3.04 Å", "ang_off_its_site": 0.09, "host_atoms_that_moved_over_0.3_bonds": 0, "Lowdin_charge_e": 0.22, "moment_added_to_the_cell_muB": 0.0, "atoms": ["Mo 0.00 0.00 0.00", "Ru 0.05 -2.23 -1.19", "Ru 0.12 2.08 1.50", "Ru -1.38 2.03 -0.85", "Ru -1.16 -0.04 2.37", "Ru 1.57 2.01 -0.84", "Ru 1.57 0.00 2.27", "Ru -1.21 -2.32 1.20", "Ru -1.65 -0.07 -2.39", "Ru 1.29 -2.34 1.20", "Ru -2.96 -0.01 -0.08", "Ru 1.87 -0.07 -2.39", "Ru 3.24 -0.01 -0.10", "Ru -2.42 -2.31 -1.10", "Ru 2.52 -2.29 -1.09", "Ru 0.11 1.99 -3.12", "Ru -2.77 2.03 1.50", "Ru 3.00 2.05 1.46"]}, "in_the_perfect_crystal": {"nearest_atoms": "12 Ru at 2.64–2.70 Å", "ang_off_its_site": 0.0, "host_atoms_that_moved_over_0.3_bonds": 0, "Lowdin_charge_e": 0.18, "moment_added_to_the_cell_muB": 0.0, "atoms": ["Mo 0.00 0.00 0.00", "Ru 0.00 -2.13 1.56", "Ru 0.00 2.13 1.56", "Ru -1.35 -2.13 -0.78", "Ru 1.35 -2.13 -0.78", "Ru -1.35 2.13 -0.78", "Ru 1.35 2.13 -0.78", "Ru -1.36 0.00 2.34", "Ru 1.36 0.00 2.34", "Ru -1.35 0.00 -2.34", "Ru -2.70 0.00 0.00", "Ru 1.35 0.00 -2.34", "Ru 2.70 0.00 0.00", "Ru 2.69 -2.12 1.55", "Ru 2.69 2.12 1.55", "Ru -2.69 -2.12 1.55", "Ru -2.69 2.12 1.55", "Ru 0.00 -2.12 -3.11", "Ru 0.00 2.12 -3.11"]}}, "run_times": ["PBEsol relaxation of the host alone in the dipole's cell, with a search for lower electronic states, in our DFT code (744 atoms): 293 s on one H200.", "a search of a defect's sites and shapes, with the learned potential PET-MAD, 2 runs (256 to 744 atoms): 88 to 186 s each on 16 vCPUs (AMD EPYC).", "PBEsol relaxation of the defect in the dipole's cell, with a search for lower electronic states, in our DFT code, 6 runs (744 atoms): 192 to 213 s each on one H200.", "PBEsol single point of the host alone in the dipole's cell, on a finer mesh, in our DFT code (744 atoms): 172 s on one H200.", "PBEsol single point of the defect in the dipole's cell, on a finer mesh, in our DFT code, 2 runs (744 atoms): 178 to 191 s each on one H200.", "r²SCAN single point of the defect in the dipole's cell, with a search for lower electronic states, in our DFT code (744 atoms): 325 s on one H200.", "r²SCAN single point of the host alone in the dipole's cell, with a search for lower electronic states, in our DFT code (744 atoms): 313 s on one H200.", "RPBE single point of the defect in the dipole's cell, with a search for lower electronic states, in our DFT code (744 atoms): 181 s on one H200.", "RPBE single point of the host alone in the dipole's cell, with a search for lower electronic states, in our DFT code (744 atoms): 185 s on one H200.", "PBEsol relaxation of the host alone in the perfect supercell, with a search for lower electronic states, in our DFT code (256 atoms): 671 s on 16 vCPUs (AMD EPYC).", "PBEsol relaxation of the defect in the perfect supercell, with a search for lower electronic states, in our DFT code (256 atoms): 575 s on 16 vCPUs (AMD EPYC).", "PBEsol single point of the host alone in the perfect supercell, on a finer mesh, in our DFT code (256 atoms): 28 s on one H200.", "PBEsol single point of the defect in the perfect supercell, on a finer mesh, in our DFT code (256 atoms): 27 s on one H200.", "r²SCAN single point of the defect in the perfect supercell, with a search for lower electronic states, in our DFT code (256 atoms): 970 s on 16 vCPUs (AMD EPYC).", "r²SCAN single point of the host alone in the perfect supercell, with a search for lower electronic states, in our DFT code (256 atoms): 1,040 s on 16 vCPUs (AMD EPYC).", "RPBE single point of the defect in the perfect supercell, with a search for lower electronic states, in our DFT code (256 atoms): 682 s on 16 vCPUs (AMD EPYC).", "RPBE single point of the host alone in the perfect supercell, with a search for lower electronic states, in our DFT code (256 atoms): 582 s on 16 vCPUs (AMD EPYC)."]}